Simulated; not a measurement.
{"material": "F-43m GaAs(100) on I-42m Cu₂ZnGeSe₄(001)", "family": "junctions of semiconductors and insulators", "design": {"substrate": "Cu2ZnGeSe4", "film": "GaAs", "fit": 1}, "method": "One abrupt interface between two stoichiometric slabs in vacuum, at 0 K, with the film strained to the substrate. Indices are on the axes of each space group's standard setting. Each crystal was relaxed beforehand in r²SCAN+rVV10 in VASP. The learned potential PET-MAD ranked its faces and endings, and with D3 chose the arrangement, and but for magnetic metals and some other magnets set the film's thinning and inner displacements and each slab's far face, which DFT holds as they are. r²SCAN+rVV10 in our DFT code (PAW, 480 eV, dipole correction) relaxed up to 6 Å on each side of the interface, and the same atoms of each slab alone, for up to three pairs of endings. The values are those of the pair with the highest work of separation less the cost of its two cuts, which is the potential's less what the bare slabs gain in DFT. Band edges are those of the unstrained bulk crystals in HSE06, plus any spin–orbit shift from r²SCAN in VASP, lined up by the atoms' potentials in each slab's middle, and followed to the interface along any field there.", "check_against_measurements": {"summary": "The valence offsets were compared with published measurements on 103 pairs, whatever face was measured, and the conduction offsets on 40, many of them derived from measured gaps. They were 0.91 and 0.93 eV off (root mean square). Half of the valence offsets were within 0.38 eV, but 19 missed by over 1 eV, and the worst by 3.9 eV. Sorted afterwards, those with a face that is said to be made neutral by a partly filled plane, or with a warning of a field, did no better than predicting no change, and those with a gap of over 6 eV were about 1.2 eV off. The work and the dipole are unchecked. About a fifth of the library was added after this comparison: most of its magnets, ordered alloys and semimetals, every crystal of over 24 atoms, and those with Pr, Nd or a noble gas.", "properties": {"valence offset": {"bar": "missed, with a mean error in a change of 0.92 eV, against a bar of 0.35 and 1.76 for predicting no change", "least_change_taken_as_resolved": "0.95 eV"}, "conduction offset": {"bar": "missed, with a mean error in a change of 0.70 eV, against a bar of 0.35 and 1.42 for predicting no change", "least_change_taken_as_resolved": "0.95 eV"}}}, "warnings": ["Nothing tests how far the two crystals would react in time, or whether this interface could be grown. Other faces, endings or oxygen contents can give very different values."], "caution": "Some of these results are doubtful; see the notes after them.", "substrate": {"formula": "Cu2ZnGeSe4", "space_group": "I-42m", "lattice_lengths_A": [5.562, 5.562, 11.136], "face": "(001)", "cells_in_the_ending": 1, "outer_planes_before_relaxing": "Cu, Se₂ at 1.3 Å, ZnGe at 2.8 Å (the cut goes through a plane of Cu₂, and leaves it partly filled, with Cu)", "on_the_relaxed_bare_face": "each element's outermost atom lies at a depth of 0.0 Å for Cu, 0.2 Å for Se, 1.6 Å for Zn and 1.7 Å for Ge", "hse06_gap_eV": 0.8, "r2scan_rvv10_gap_without_spin_orbit_coupling_eV": 0.11, "spin_orbit_coupling_included": true, "bare_ionisation_energy_eV": 5.18, "bare_electron_affinity_eV": 4.38}, "film": {"formula": "GaAs", "space_group": "F-43m", "lattice_lengths_A": [5.65, 5.65, 5.65], "face": "(100)", "cells_in_the_ending": 2, "outer_planes_before_relaxing": "Ga, As₂ at 1.4 Å, Ga₂ at 2.8 Å", "on_the_relaxed_bare_face": "each element's outermost atom lies at a depth of 0.0 Å for Ga and 0.2 Å for As", "note": "The lattice lengths are the unstrained crystal's, and the bare levels the strained film's.", "hse06_gap_eV": 1.31, "r2scan_rvv10_gap_without_spin_orbit_coupling_eV": 1.02, "spin_orbit_coupling_included": true, "bare_ionisation_energy_eV": 4.79, "bare_electron_affinity_eV": 3.48}, "fit": "2 cells of GaAs(100) on 1 of Cu₂ZnGeSe₄(001), with [001] along [100], in 30.9 Å² and 64 atoms; the film is strained by −1.6% and −1.6% in the plane and +1.5% along its normal", "values": {"valence_offset_eV": 0.83, "conduction_offset_eV": 1.34, "work_of_separation_J_per_m2": 1.33, "shortest_distance_across_A": 2.32, "interface_dipole_eV": 0.44, "alignment": "a broken gap (type III), with the lower conduction edge in Cu₂ZnGeSe₄ and the higher valence edge in GaAs"}, "standard_errors": {"valence_offset_eV": 0.2, "conduction_offset_eV": 0.2, "interface_dipole_eV": 0.2}, "definitions": {"valence_offset_eV": "The film's valence edge less the substrate's.", "conduction_offset_eV": "The film's conduction edge less the substrate's.", "work_of_separation_J_per_m2": "The energy to part the interface into two relaxed slabs, with the film still strained.", "shortest_distance_across_A": "The shortest distance between an atom of the substrate and one of the film.", "interface_dipole_eV": "How far joining raises the film's levels against the substrate's, from where a common vacuum level puts them.", "standard_errors": "Rough allowances for tied endings, a field in a slab, charge in r²SCAN's bands or a semimetal's gap on the k-mesh. They aren't statistical, and leave out the method's own error."}, "search": ["the learned potential PET-MAD, with D3's dispersion, relaxed 32 placings of 2 pairs of endings, and has a work of separation of 1.31 J/m² for this one", "Cu₂ZnGeSe₄ ends, before relaxing and in one cell of its face, in Cu, Se₂ at 1.3 Å, ZnGe at 2.8 Å (the cut goes through a plane of Cu₂, and leaves it partly filled, with Cu)", "GaAs(100) is made neutral by a partly filled outer plane, and ends, before relaxing and in 2 cells of its face, in Ga, As₂ at 1.4 Å, Ga₂ at 2.8 Å"], "other_endings": ["in the same DFT with GaAs ending in As, Ga₂ at 1.4 Å, As₂ at 2.8 Å, which ranks 1.11 J/m² behind: valence offset −0.44 eV, conduction offset +0.07 eV, dipole +0.37 eV and work of separation 0.59 J/m², with a bare ionisation energy of 5.98 eV for GaAs and As–Cu nearest across (its joined cell's furthest atom, of Cu, moved 0.68 Å; less sure, for states deep in a bare slab's gap)"], "bonding": "shortest distance across 2.32 Å (As–Cu, the film's atom first); contacts within 1.17 times their covalent radii and 0.7 Å of both atoms' shortest: As–Cu 6.5 per nm² at 2.32–2.33 Å, Ga–Se 6.5 per nm² at 2.58 Å", "structure": {"cell_A": [[5.562, 0.0, 0.0], [0.0, 5.562, 0.0], [0.0, 0.0, 56.0]], "symbols": "Cu Se Se Zn Ge Se Se Cu Cu Se Se Zn Ge Se Se Cu Cu Se Se Zn Ge Se Se Cu Cu Se Se Zn Ge Se Se Cu Ga As As Ga Ga As As Ga Ga As As Ga Ga As As Ga Ga As As Ga Ga As As Ga Ga As As Ga Ga As As Ga", "substrate_atoms": 32, "positions_from_the_learned_potential_A": [[2.78, 0.02, 6.56], [1.17, 4.06, 6.75], [4.4, 1.51, 6.75], [2.78, 2.78, 8.16], [5.56, 5.56, 8.22], [4.18, 4.2, 9.66], [1.37, 1.36, 9.66], [5.56, 2.78, 11.0], [2.78, 5.56, 11.0], [4.14, 1.42, 12.35], [1.42, 4.14, 12.35], [5.56, 5.56, 13.79], [2.78, 2.78, 13.79], [1.42, 1.42, 15.23], [4.14, 4.14, 15.23], [2.78, 5.56, 16.57], [5.56, 2.78, 16.57], [1.36, 4.2, 17.92], [4.2, 1.36, 17.92], [2.78, 2.78, 19.36], [5.56, 5.56, 19.36], [4.2, 4.2, 20.79], [1.36, 1.36, 20.79], [0.0, 2.78, 22.13], [2.78, 5.56, 22.15], [4.16, 1.43, 23.49], [1.41, 4.14, 23.49], [5.56, 0.0, 24.9], [2.78, 2.78, 24.93], [1.41, 1.39, 26.37], [4.15, 4.18, 26.37], [0.0, 2.79, 27.71], [5.55, 2.78, 49.44], [3.94, 4.4, 49.34], [1.61, 1.17, 49.34], [5.56, 0.0, 47.81], [2.78, 2.78, 47.81], [4.17, 1.4, 46.35], [1.38, 4.17, 46.35], [5.56, 2.78, 44.93], [2.78, 0.0, 44.93], [4.17, 4.17, 43.49], [1.39, 1.39, 43.49], [5.56, 0.0, 42.06], [2.78, 2.78, 42.06], [4.17, 1.39, 40.63], [1.39, 4.17, 40.63], [5.56, 2.78, 39.19], [2.78, 0.0, 39.19], [4.17, 4.17, 37.76], [1.39, 1.39, 37.76], [5.56, 0.0, 36.33], [2.78, 2.78, 36.33], [4.17, 1.39, 34.9], [1.39, 4.17, 34.9], [5.56, 2.78, 33.45], [2.78, 0.0, 33.46], [4.16, 4.17, 32.03], [1.39, 1.4, 32.03], [5.55, 0.01, 30.61], [2.78, 2.79, 30.58], [4.29, 1.48, 29.15], [1.27, 4.09, 29.16], [2.78, 0.01, 28.06]], "relaxed_positions_A": [[2.78, 0.02, 6.56], [1.17, 4.06, 6.75], [4.4, 1.51, 6.75], [2.78, 2.78, 8.16], [5.56, 5.56, 8.22], [4.18, 4.2, 9.66], [1.37, 1.36, 9.66], [5.56, 2.78, 11.0], [2.78, 5.56, 11.0], [4.14, 1.42, 12.35], [1.42, 4.14, 12.35], [5.56, 5.56, 13.79], [2.78, 2.78, 13.79], [1.42, 1.42, 15.23], [4.14, 4.14, 15.23], [2.78, 5.56, 16.57], [5.56, 2.78, 16.57], [1.36, 4.2, 17.92], [4.2, 1.36, 17.92], [2.78, 2.78, 19.36], [5.56, 5.56, 19.36], [4.2, 4.2, 20.79], [1.36, 1.36, 20.79], [0.0, 2.78, 22.12], [2.78, 5.56, 22.15], [4.16, 1.43, 23.48], [1.4, 4.14, 23.48], [5.56, 0.0, 24.91], [2.78, 2.78, 24.93], [1.39, 1.4, 26.38], [4.17, 4.17, 26.38], [-0.0, 2.79, 27.73], [5.55, 2.78, 49.43], [3.94, 4.4, 49.33], [1.61, 1.17, 49.33], [5.56, 0.0, 47.8], [2.78, 2.79, 47.81], [4.17, 1.4, 46.34], [1.38, 4.17, 46.34], [5.56, 2.78, 44.92], [2.78, 0.0, 44.92], [4.17, 4.17, 43.49], [1.39, 1.39, 43.49], [5.56, 0.0, 42.05], [2.78, 2.78, 42.05], [4.17, 1.39, 40.62], [1.39, 4.17, 40.62], [5.56, 2.78, 39.19], [2.78, 0.0, 39.19], [4.17, 4.17, 37.75], [1.39, 1.39, 37.75], [5.56, 0.0, 36.32], [2.78, 2.78, 36.32], [4.17, 1.39, 34.89], [1.39, 4.17, 34.89], [5.56, 2.78, 33.46], [2.78, 0.0, 33.46], [4.16, 4.17, 32.03], [1.39, 1.4, 32.03], [5.56, 0.01, 30.61], [2.78, 2.79, 30.57], [4.28, 1.47, 29.15], [1.28, 4.1, 29.15], [2.78, 0.0, 28.05]], "largest_force_eV_per_A": 0.023}, "notes_on_the_results": {"known_limit": "Our DFT code often warns that a k-mesh, which is shifted off Γ, lacks the crystal's symmetry. For 107 bulk crystals with that warning, the HSE06 gaps were within 0.1 eV of VASP's. Its effect on the slabs is untested. ", "warnings": ["Cu₂ZnGeSe₄'s bare levels, and so the dipole, are those of its partly filled plane, and may be far from a real surface's. So may the line-up, where the crystals hardly bond.", "GaAs's bare levels, and so the dipole, are those of its partly filled plane, and may be far from a real surface's. So may the line-up, where the crystals hardly bond.", "In r²SCAN's narrower gaps the two crystals' bands overlap, so charge that passes between them may make the offsets too small."]}, "run_times": ["structure search with the learned potential PET-MAD and D3 (64 atoms): 173 s on 16 vCPUs (AMD EPYC).", "r²SCAN+rVV10 potentials and edges of a bulk crystal in our DFT code, 2 runs (2 to 8 atoms): 9 s each on 16 vCPUs (Intel Xeon).", "HSE06 band edges of a bulk crystal in our DFT code, 2 runs (2 to 8 atoms): 11 to 12 s each on 16 vCPUs (AMD EPYC, Intel Xeon).", "r²SCAN+rVV10 relaxation of a slab in our DFT code, 5 runs (32 to 64 atoms): 42 to 226 s each on 16 vCPUs (AMD EPYC).", "r²SCAN+rVV10 single point of a slab in our DFT code, 5 runs (32 to 64 atoms): 15 to 351 s each on 16 vCPUs (AMD EPYC)."]}